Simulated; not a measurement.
{"series": "Ag clusters on monolayer MoSe₂", "what_changes": "the number of atoms", "about": "These values are gathered from the members' own records, and the series may have further members that aren't given here. A pair of members is compared in the methods that have both. The methods disagree on it if two put it in opposite orders, each by more than any stated margin, and it's otherwise too close to tell if one is within that margin. Signs are counted likewise. A percentage is null where the mean size is within the margin. Agreement between methods doesn't show that they're right.", "quantities": [{"quantity": "heaped less flat, for the whole cluster (positive if flat is lower), in eV", "methods_and_checks": ["Slab DFT in our DFT code, on the lowest flat and heaped clusters that a search with learned potentials and DFT found. Each semilocal method relaxed those, and any hybrid's or VASP's values are single points. A positive binding is a gain. One that breaks or much stretches a bond of the slab counts as reacted, and is used only where no other was found, or where most clusters react. A cluster is heaped if an atom sits on top of others, or stands over 1.2 Å above one and clearly further from the slab, so an upright one counts. Any other is called flat, and can be tilted, puckered or even three-dimensional. Either may be a saddle. This method missed our own marks against measurements. In r²SCAN+rVV10, dimers' binding on metals had a median error of 47% (0.09 eV; always guessing the measured median gives 34%), too strong in 6 of 14, with the right sign in 10 of 11 changes over 0.1 eV. Lone atoms' binding, nearly all on metals, had a median error of 26% (0.53 eV; always guessing the measured median gives 15%), too strong in 21 of 26, with the right sign in 48 of 62 changes over 0.1 eV. Whether the flat cluster of six is the lower gave the observed wetting in 50 of 59 pairs, and wrongly said 'wets' in 9 and 'does not wet' in 0, while guessing that metals alone are wetted gets 50. No nitride, silica or passivated face was among these. The search can miss a form's lowest cluster, and the slab, its mesh or a sheet's cell can be too small. A search of twice the effort from another seed, on 25 random pairs whose surface mostly stays intact, ended over 0.1 eV lower for 8 of 129 structures and as much higher for 1 (by at most 1.2 eV, or 11% of that one's binding against free atoms). It found 6 forms that the first hadn't, and missed 3. With a denser mesh (and a metal one layer thicker) or a wider sheet, the binding per atom of 12 clusters of four against free atoms moved by at most 0.09 eV (2%). Heaped less flat moved by at most 0.11 eV (10% of its mean size), but for one case whose new search missed the lowest heap, by 2.0 eV."], "members": [{"member": "2 atoms", "r²SCAN+rVV10": 0.12, "PBEsol": 0.08, "rev-vdW-DF2": 0.03, "HSE06+D3(BJ)": 0.14}, {"member": "3 atoms", "note": "Its own record lists doubts.", "r²SCAN+rVV10": -0.21, "PBEsol": -0.27, "rev-vdW-DF2": -0.23}, {"member": "4 atoms", "note": "Its own record lists doubts.", "r²SCAN+rVV10": -0.16, "PBEsol": -0.2, "rev-vdW-DF2": -0.13, "HSE06+D3(BJ)": -0.09}, {"member": "5 atoms", "note": "Its flat form's atoms differ in height by 1.1 Å, so that form isn't a level layer. Its own record lists doubts.", "r²SCAN+rVV10": -0.02, "PBEsol": -0.03, "rev-vdW-DF2": -0.03}, {"member": "6 atoms", "note": "Its flat form's atoms differ in height by 1.1 Å, so that form isn't a level layer. Its own record lists doubts.", "r²SCAN+rVV10": -0.28, "PBEsol": -0.29, "rev-vdW-DF2": -0.17, "HSE06+D3(BJ)": -0.23}], "agreement": {"margin": 0.05, "all methods": {"on_each_member's_sign": {"agree": 3, "disagree": 0, "too_close_to_tell": 2}, "on_each_pair's_order": {"agree": 7, "disagree": 1, "too_close_to_tell": 2}}, "PBEsol against r²SCAN+rVV10": {"on_each_member's_sign": {"agree": 4, "disagree": 0, "too_close_to_tell": 1}, "on_each_pair's_order": {"agree": 8, "disagree": 0, "too_close_to_tell": 2}, "mean_difference": -0.032, "mean_absolute_difference_as_percent_of_the_mean_size": 20.3, "mean_absolute_difference_in_changes_between_members_as_percent_of_their_mean_size": 13.1}, "rev-vdW-DF2 against r²SCAN+rVV10": {"on_each_member's_sign": {"agree": 3, "disagree": 0, "too_close_to_tell": 2}, "on_each_pair's_order": {"agree": 7, "disagree": 1, "too_close_to_tell": 2}, "mean_difference": 0.004, "mean_absolute_difference_as_percent_of_the_mean_size": 32.9, "mean_absolute_difference_in_changes_between_members_as_percent_of_their_mean_size": 45.5}, "HSE06+D3(BJ) against r²SCAN+rVV10": {"on_each_member's_sign": {"agree": 3, "disagree": 0}, "on_each_pair's_order": {"agree": 3, "disagree": 0}, "mean_difference": 0.0467, "mean_absolute_difference_as_percent_of_the_mean_size": 25.0, "mean_absolute_difference_in_changes_between_members_as_percent_of_their_mean_size": 12.5}}}, {"quantity": "binding of the last atom, against a lone adatom, in eV", "methods_and_checks": ["Slab DFT in our DFT code, on the lowest flat and heaped clusters that a search with learned potentials and DFT found. Each semilocal method relaxed those, and any hybrid's or VASP's values are single points. A positive binding is a gain. One that breaks or much stretches a bond of the slab counts as reacted, and is used only where no other was found, or where most clusters react. A cluster is heaped if an atom sits on top of others, or stands over 1.2 Å above one and clearly further from the slab, so an upright one counts. Any other is called flat, and can be tilted, puckered or even three-dimensional. Either may be a saddle. This method missed our own marks against measurements. In r²SCAN+rVV10, dimers' binding on metals had a median error of 47% (0.09 eV; always guessing the measured median gives 34%), too strong in 6 of 14, with the right sign in 10 of 11 changes over 0.1 eV. Lone atoms' binding, nearly all on metals, had a median error of 26% (0.53 eV; always guessing the measured median gives 15%), too strong in 21 of 26, with the right sign in 48 of 62 changes over 0.1 eV. Whether the flat cluster of six is the lower gave the observed wetting in 50 of 59 pairs, and wrongly said 'wets' in 9 and 'does not wet' in 0, while guessing that metals alone are wetted gets 50. No nitride, silica or passivated face was among these. The search can miss a form's lowest cluster, and the slab, its mesh or a sheet's cell can be too small. A search of twice the effort from another seed, on 25 random pairs whose surface mostly stays intact, ended over 0.1 eV lower for 8 of 129 structures and as much higher for 1 (by at most 1.2 eV, or 11% of that one's binding against free atoms). It found 6 forms that the first hadn't, and missed 3. With a denser mesh (and a metal one layer thicker) or a wider sheet, the binding per atom of 12 clusters of four against free atoms moved by at most 0.09 eV (2%). Heaped less flat moved by at most 0.11 eV (10% of its mean size), but for one case whose new search missed the lowest heap, by 2.0 eV."], "members": [{"member": "2 atoms", "r²SCAN+rVV10": 1.05, "PBEsol": 1.09, "rev-vdW-DF2": 1.06, "HSE06+D3(BJ)": 0.98}, {"member": "3 atoms", "note": "Its own record lists doubts.", "r²SCAN+rVV10": 1.08, "PBEsol": 1.06, "rev-vdW-DF2": 0.94}, {"member": "4 atoms", "note": "Its own record lists doubts.", "r²SCAN+rVV10": 1.33, "PBEsol": 1.34, "rev-vdW-DF2": 1.26}, {"member": "5 atoms", "note": "Its flat form's atoms differ in height by 1.1 Å, so that form isn't a level layer. Its own record lists doubts.", "r²SCAN+rVV10": 1.32, "PBEsol": 1.28, "rev-vdW-DF2": 1.17}, {"member": "6 atoms", "note": "Its flat form's atoms differ in height by 1.1 Å, so that form isn't a level layer. Its own record lists doubts.", "r²SCAN+rVV10": 1.97, "PBEsol": 1.97, "rev-vdW-DF2": 1.82}], "agreement": {"margin": 0.05, "all methods": {"on_each_member's_sign": {"agree": 5, "disagree": 0}, "on_each_pair's_order": {"agree": 8, "disagree": 0, "too_close_to_tell": 2}}, "PBEsol against r²SCAN+rVV10": {"on_each_member's_sign": {"agree": 5, "disagree": 0}, "on_each_pair's_order": {"agree": 8, "disagree": 0, "too_close_to_tell": 2}, "mean_difference": -0.002, "mean_absolute_difference_as_percent_of_the_mean_size": 1.6, "mean_absolute_difference_in_changes_between_members_as_percent_of_their_mean_size": 9.1}, "rev-vdW-DF2 against r²SCAN+rVV10": {"on_each_member's_sign": {"agree": 5, "disagree": 0}, "on_each_pair's_order": {"agree": 8, "disagree": 0, "too_close_to_tell": 2}, "mean_difference": -0.1, "mean_absolute_difference_as_percent_of_the_mean_size": 7.7, "mean_absolute_difference_in_changes_between_members_as_percent_of_their_mean_size": 19.1}}}, {"quantity": "energy per atom over the bulk metal, in eV", "methods_and_checks": ["Slab DFT in our DFT code, on the lowest flat and heaped clusters that a search with learned potentials and DFT found. Each semilocal method relaxed those, and any hybrid's or VASP's values are single points. A positive binding is a gain. One that breaks or much stretches a bond of the slab counts as reacted, and is used only where no other was found, or where most clusters react. A cluster is heaped if an atom sits on top of others, or stands over 1.2 Å above one and clearly further from the slab, so an upright one counts. Any other is called flat, and can be tilted, puckered or even three-dimensional. Either may be a saddle. This method missed our own marks against measurements. In r²SCAN+rVV10, dimers' binding on metals had a median error of 47% (0.09 eV; always guessing the measured median gives 34%), too strong in 6 of 14, with the right sign in 10 of 11 changes over 0.1 eV. Lone atoms' binding, nearly all on metals, had a median error of 26% (0.53 eV; always guessing the measured median gives 15%), too strong in 21 of 26, with the right sign in 48 of 62 changes over 0.1 eV. Whether the flat cluster of six is the lower gave the observed wetting in 50 of 59 pairs, and wrongly said 'wets' in 9 and 'does not wet' in 0, while guessing that metals alone are wetted gets 50. No nitride, silica or passivated face was among these. The search can miss a form's lowest cluster, and the slab, its mesh or a sheet's cell can be too small. A search of twice the effort from another seed, on 25 random pairs whose surface mostly stays intact, ended over 0.1 eV lower for 8 of 129 structures and as much higher for 1 (by at most 1.2 eV, or 11% of that one's binding against free atoms). It found 6 forms that the first hadn't, and missed 3. With a denser mesh (and a metal one layer thicker) or a wider sheet, the binding per atom of 12 clusters of four against free atoms moved by at most 0.09 eV (2%). Heaped less flat moved by at most 0.11 eV (10% of its mean size), but for one case whose new search missed the lowest heap, by 2.0 eV."], "members": [{"member": "2 atoms", "r²SCAN+rVV10": 1.8, "PBEsol": 1.73, "rev-vdW-DF2": 1.54}, {"member": "3 atoms", "note": "Its own record lists doubts.", "r²SCAN+rVV10": 1.62, "PBEsol": 1.55, "rev-vdW-DF2": 1.4}, {"member": "4 atoms", "note": "Its own record lists doubts.", "r²SCAN+rVV10": 1.46, "PBEsol": 1.4, "rev-vdW-DF2": 1.25}, {"member": "5 atoms", "note": "Its flat form's atoms differ in height by 1.1 Å, so that form isn't a level layer. Its own record lists doubts.", "r²SCAN+rVV10": 1.37, "PBEsol": 1.32, "rev-vdW-DF2": 1.18}, {"member": "6 atoms", "note": "Its flat form's atoms differ in height by 1.1 Å, so that form isn't a level layer. Its own record lists doubts.", "r²SCAN+rVV10": 1.2, "PBEsol": 1.15, "rev-vdW-DF2": 1.03}], "agreement": {"margin": 0.04, "all methods": {"on_each_member's_sign": {"agree": 5, "disagree": 0}, "on_each_pair's_order": {"agree": 10, "disagree": 0}}, "PBEsol against r²SCAN+rVV10": {"on_each_member's_sign": {"agree": 5, "disagree": 0}, "on_each_pair's_order": {"agree": 10, "disagree": 0}, "mean_difference": -0.06, "mean_absolute_difference_as_percent_of_the_mean_size": 4.0, "mean_absolute_difference_in_changes_between_members_as_percent_of_their_mean_size": 4.1}, "rev-vdW-DF2 against r²SCAN+rVV10": {"on_each_member's_sign": {"agree": 5, "disagree": 0}, "on_each_pair's_order": {"agree": 10, "disagree": 0}, "mean_difference": -0.21, "mean_absolute_difference_as_percent_of_the_mean_size": 14.1, "mean_absolute_difference_in_changes_between_members_as_percent_of_their_mean_size": 14.5}}}]}